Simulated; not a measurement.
{"series": "On bare amorphous Al₂O₃, MCl₄ converts the oxide: one Al atom leaves with Cl ligands, and the rest of the reagent stays", "what_changes": "the central atom M", "about": "These values are gathered from the members' own records, and the series may have further members that aren't given here. A pair of members is compared in the methods that have both. The methods disagree on it if two put it in opposite orders, each by more than any stated margin, and it's otherwise too close to tell if one is within that margin. Signs are counted likewise. A percentage is null where the mean size is within the margin. Agreement between methods doesn't show that they're right.", "quantities": [{"quantity": "the energy of the conversion, in eV", "methods_and_checks": ["A model of a step in thermal atomic layer etching. Materials and reagents are varied systematically, so this pair needn't be a known or workable etch. Each value is the energy of its equation's right side less the left, so a large positive one is a very unfavourable step. What isn't in square brackets is a gas. Each gas is the one written molecule, though some would condense or form dimers, as those of Al and Ga do strongly. A conversion counts from the free reagent and the bare surface, so it includes the binding of all that stays. The merely adsorbed reagent may lie far lower, so a negative value doesn't show that the oxide is etched. Plane-wave PAW DFT, with no zero-point terms. Learned potentials proposed the structures, r²SCAN+rVV10 converged them, and any other method is a single point on those. RPBE has no dispersion term, so can put a state that dispersion binds, as it does a large adsorbed molecule, far too high. This sort of step hasn't been checked against measurements on surfaces. With two or more ligands on the atom, one search alone can miss a far lower form. "], "members": [{"member": "Hf", "note": "[surface] + HfCl₄ → [converted surface, 1 Cl] + AlCl₃. Its own record lists a doubt.", "r²SCAN+rVV10": -0.07, "HSE06-D3(BJ)": -0.18, "rev-vdW-DF2": -0.05, "RPBE": -0.07, "ωB97M-V": -0.1}, {"member": "Si", "note": "[surface] + SiCl₄ → [converted surface, 1 Cl] + AlCl₃. Its own record lists a doubt.", "r²SCAN+rVV10": -1.37, "HSE06-D3(BJ)": -1.4, "rev-vdW-DF2": -1.26, "RPBE": -1.22, "ωB97M-V": -1.41}, {"member": "Ti", "note": "[surface] + TiCl₄ → [converted surface, 1 Cl] + AlCl₃. Its own record lists a doubt.", "r²SCAN+rVV10": -0.56, "HSE06-D3(BJ)": -0.69, "rev-vdW-DF2": -0.55, "RPBE": -0.5, "ωB97M-V": -0.77}, {"member": "Zr", "note": "[surface] + ZrCl₄ → [converted surface, 1 Cl] + AlCl₃. Its own record lists a doubt.", "r²SCAN+rVV10": -0.05, "HSE06-D3(BJ)": -0.23, "rev-vdW-DF2": -0.05, "RPBE": -0.1, "ωB97M-V": -0.16}], "agreement": {"margin": 0.03, "all methods but RPBE": {"on_each_member's_sign": {"agree": 4, "disagree": 0}, "on_each_pair's_order": {"agree": 5, "disagree": 0, "too_close_to_tell": 1}}, "all methods": {"on_each_member's_sign": {"agree": 4, "disagree": 0}, "on_each_pair's_order": {"agree": 5, "disagree": 0, "too_close_to_tell": 1}}, "HSE06-D3(BJ) against r²SCAN+rVV10": {"on_each_member's_sign": {"agree": 4, "disagree": 0}, "on_each_pair's_order": {"agree": 5, "disagree": 0, "too_close_to_tell": 1}, "mean_difference": -0.112, "mean_absolute_difference_as_percent_of_the_mean_size": 22.0, "mean_absolute_difference_in_changes_between_members_as_percent_of_their_mean_size": 10.6}, "rev-vdW-DF2 against r²SCAN+rVV10": {"on_each_member's_sign": {"agree": 4, "disagree": 0}, "on_each_pair's_order": {"agree": 5, "disagree": 0, "too_close_to_tell": 1}, "mean_difference": 0.035, "mean_absolute_difference_as_percent_of_the_mean_size": 6.8, "mean_absolute_difference_in_changes_between_members_as_percent_of_their_mean_size": 7.6}, "ωB97M-V against r²SCAN+rVV10": {"on_each_member's_sign": {"agree": 4, "disagree": 0}, "on_each_pair's_order": {"agree": 5, "disagree": 0, "too_close_to_tell": 1}, "mean_difference": -0.0975, "mean_absolute_difference_as_percent_of_the_mean_size": 19.0, "mean_absolute_difference_in_changes_between_members_as_percent_of_their_mean_size": 13.7}, "RPBE against r²SCAN+rVV10": {"on_each_member's_sign": {"agree": 4, "disagree": 0}, "on_each_pair's_order": {"agree": 5, "disagree": 0, "too_close_to_tell": 1}, "mean_difference": 0.04, "mean_absolute_difference_as_percent_of_the_mean_size": 12.7, "mean_absolute_difference_in_changes_between_members_as_percent_of_their_mean_size": 14.8}}}]}